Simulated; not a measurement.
{"property": "binding of a point defect to a dislocation", "host": "Zr", "host_structure": "hcp", "dislocation": "prismatic ⟨a⟩ edge dislocation", "burgers_vector": "1/3⟨11-20⟩, 3.18 Å long", "line": "[0001]", "glide_plane": "{1-100}", "defect": "Ir in place of Zr", "series": ["Substitutes for Zr, and its vacancy, at the prismatic ⟨a⟩ edge dislocation in Zr, by defect", "Ir in place of Zr at the dislocations of Zr, by dislocation", "Substitutional Ir at the prismatic ⟨a⟩ edge dislocation in hcp elements, by host"], "definition": "The defect's energy in the perfect crystal less that at its best place found at the core, each over the same cell without it, so that a positive value means attraction. The defect is defined by the atoms added and removed, and may take any shape.", "cell": "A periodic cell of 648 atoms, 10.2 Å long along the line, has two straight dislocations of opposite sign. Each lies 25 Å from the nearest other, and the cell was strained to cancel its mean normal stresses across the line, which leaves shear stresses of up to 0.1 GPa. Like dislocations repeat every 43 Å on a glide plane, which makes a split or spread core narrower than a lone one. One dislocation takes the defect.", "method": "Plane-wave PAW DFT in our DFT code, at 0 K, with no vibrations or spin–orbit coupling. Every run has a cutoff of 330 eV (the middle of its fade, and below the program's default for many elements) and Gaussian smearing of 0.25 eV. PBEsol relaxed the structures, at its own lattice. The values in r²SCAN and RPBE are single points on those, scaled to each one's own volume. Each supercell's energy follows our DFT code's search for lower electronic states, magnetic ones included. The reference is a perfect supercell of 256 atoms with the same length along the line. Forces are under 0.02 eV/Å, with the atoms over 13 Å across the line from the defect held, on a 1×1×2 k-mesh that is shifted by a quarter step. Half-shifted meshes of 2×2×6 and 3×3×6 in the two cells, run from the same moments with no new search, change PBEsol's binding by +0.02 eV, which is added to each method's value. They also decide between places within 0.08 eV.", "search": "At the core the learned potential PET-MAD made 47 relaxations, from unlike sites and from random leaps. DFT relaxed 4 structures: the lowest of those and some sites picked for their strain or bonding. The perfect crystal was searched likewise, with 3 in DFT.", "known_errors": "This kind of calculation narrowly missed its check against measurements. r²SCAN gave 9 of 13 bindings within a factor of 1.5 (median error 18%), while H in Al, N in Fe, O in Ta and Ag in Al were 36 to 70% too weak. Differences between like cases had 13 of 16 signs right, but a median error of 53%, where 50% was allowed. That covers only the hosts Al, Fe, Ni, Cu, Ag, Ta and W. In a test with embedded-atom potentials, this cell bound a vacancy 27% more strongly in Mg and 57% more strongly in Zr than a cell over twice as wide. In 5 DFT repeats, a line at least half as long again changed the binding by 0.015 eV (3%) on average. In 11 random cases, a search twice as wide and from another seed changed none by over 0.03 eV (3%). On nine bindings in Al, Cu, Mo and W, eight of them in smaller cells, r²SCAN in VASP differed by 0.012 eV (2%) on average, and by at most 0.035 eV (9%). On 27 in Al, Nb and Ta it differed by 0.029 eV (4%) on average, and most for Fe, whose moments differed too: by 0.12 eV (14%) in Ta, and by 0.23 eV in Nb, where our DFT code found no binding. In 58 tests of r²SCAN, PBEsol and RPBE on small cells, these settings gave forces within 0.5% of those at 600 eV with the default cores.", "binding_energy_eV": {"PBEsol": 1.25, "r²SCAN": 1.51, "RPBE": 1.37}, "agreement": "All find attraction. They span 0.26 eV, or 19% of their mean size.", "by_place": {"about": "PBEsol's binding at each unlike place that it relaxed, on the relaxations' mesh, plus the finer meshes' change of the best place's binding. So the other rows can be 0.1 eV off.", "columns": ["x from the core's middle (Å)", "y", "the clean site's volume (% over the crystal's)", "nearest atoms", "binding (eV)"], "rows": [[0.9, -1.3, -4.2, "9 Zr at 2.62–3.26 Å", 1.25], [-1.9, -1.2, -4.0, "9 Zr at 2.64–3.29 Å", 1.23], [19.2, 3.0, 0.0, "12 Zr at 2.81–3.35 Å", 0.07, "between the dislocations"], [1.9, 1.6, 9.0, "9 Zr at 2.66–3.12 Å", -0.16]]}, "structures_in_PBEsol": {"about": "Of the main states. Atoms are given in Å from the guest, with z along the line, and at the core y normal to {1-100}. The crystal's nearest neighbours are 3.17 Å apart. A Löwdin charge depends on its basis, and suits only a comparison of the two places.", "clean_core": {"atoms_unlike_the_crystal's_by_common_neighbour_analysis_in_5.12_ang_of_line": {"other": 16}}, "at_the_core": {"ang_from_the_core's_middle": 1.6, "side": "the extra half-plane's (compressed)", "clean_site's_Voronoi_volume_percent_over_the_crystal's": -4.2, "nearest_atoms": "9 Zr at 2.62–3.26 Å", "ang_off_its_site": 0.21, "host_atoms_that_moved_over_0.3_bonds": 0, "Lowdin_charge_e": 0.17, "moment_added_to_the_cell_muB": 0.0, "atoms": ["Ir 0.00 0.00 0.00", "Zr -2.61 -0.21 0.00", "Zr 2.62 -0.13 0.00", "Zr 0.13 2.68 0.00", "Zr 0.05 -1.60 2.29", "Zr 0.05 -1.60 -2.30", "Zr -1.45 1.10 2.59", "Zr -1.45 1.10 -2.59", "Zr 1.51 1.12 2.67", "Zr 1.51 1.11 -2.67", "Zr -1.49 -3.03 0.00", "Zr 1.60 -3.00 0.00", "Zr -2.94 -1.83 2.57", "Zr -3.23 2.85 0.00", "Zr -2.94 -1.83 -2.57", "Zr 3.03 -1.82 2.56", "Zr 3.03 -1.82 -2.57", "Zr 3.51 2.91 0.00"]}, "in_the_perfect_crystal": {"nearest_atoms": "8 Zr at 2.70–3.25 Å", "ang_off_its_site": 0.59, "host_atoms_that_moved_over_0.3_bonds": 0, "Lowdin_charge_e": 0.16, "moment_added_to_the_cell_muB": 0.0, "atoms": ["Ir 0.00 0.00 0.00", "Zr 1.12 2.45 0.02", "Zr 2.69 -0.26 0.02", "Zr 1.00 -1.22 -2.47", "Zr -0.56 1.47 -2.47", "Zr -0.55 1.48 2.50", "Zr 1.00 -1.22 2.50", "Zr 1.06 -3.07 0.01", "Zr -2.13 2.45 0.01", "Zr -2.04 -1.18 -2.50", "Zr -2.04 -1.18 2.53", "Zr -3.52 -0.22 0.01", "Zr -1.95 -2.94 0.01", "Zr 2.66 1.53 -2.55", "Zr 2.67 1.54 2.59"]}}, "run_times": ["PBEsol relaxation of the host alone in the dipole's cell, with a search for lower electronic states, in our DFT code (648 atoms): 279 s on one H100.", "a search of a defect's sites and shapes, with the learned potential PET-MAD, 2 runs (256 to 648 atoms): 73 to 233 s each on 16 vCPUs (AMD EPYC, Intel Xeon).", "PBEsol relaxation of the defect in the dipole's cell, with a search for lower electronic states, in our DFT code, 4 runs (648 atoms): 231 to 237 s each on one H100.", "PBEsol single point of the host alone in the dipole's cell, on a finer mesh, in our DFT code (648 atoms): 116 s on one H100.", "PBEsol single point of the defect in the dipole's cell, on a finer mesh, in our DFT code, 2 runs (648 atoms): 120 to 124 s each on one H100.", "r²SCAN single point of the defect in the dipole's cell, with a search for lower electronic states, in our DFT code (648 atoms): 452 s on one H100.", "r²SCAN single point of the host alone in the dipole's cell, with a search for lower electronic states, in our DFT code (648 atoms): 447 s on one H100.", "RPBE single point of the defect in the dipole's cell, with a search for lower electronic states, in our DFT code (648 atoms): 211 s on one H100.", "RPBE single point of the host alone in the dipole's cell, with a search for lower electronic states, in our DFT code (648 atoms): 210 s on one H100.", "PBEsol relaxation of the host alone in the perfect supercell, with a search for lower electronic states, in our DFT code (256 atoms): 39 s on one H100.", "PBEsol relaxation of the defect in the perfect supercell, with a search for lower electronic states, in our DFT code, 3 runs (256 atoms): 47 to 55 s each on one H100.", "PBEsol single point of the host alone in the perfect supercell, on a finer mesh, in our DFT code (256 atoms): 26 s on one H100.", "PBEsol single point of the defect in the perfect supercell, on a finer mesh, in our DFT code (256 atoms): 29 s on one H100.", "r²SCAN single point of the defect in the perfect supercell, with a search for lower electronic states, in our DFT code (256 atoms): 79 s on one H100.", "r²SCAN single point of the host alone in the perfect supercell, with a search for lower electronic states, in our DFT code (256 atoms): 64 s on one H100.", "RPBE single point of the defect in the perfect supercell, with a search for lower electronic states, in our DFT code (256 atoms): 41 s on one H100.", "RPBE single point of the host alone in the perfect supercell, with a search for lower electronic states, in our DFT code (256 atoms): 40 s on one H100."]}